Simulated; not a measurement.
{"material": "Pm-3m Sc₃InN(111) on Ibam SiS₂(100)", "family": "metals on semiconductors and insulators", "design": {"substrate": "SiS2", "film": "Sc3InN", "fit": 1}, "method": "One abrupt interface between two stoichiometric slabs in vacuum, at 0 K, with the film strained to the substrate. Indices are on the axes of each space group's standard setting. Each crystal was relaxed beforehand in r²SCAN+rVV10 in VASP. The learned potential PET-MAD ranked its faces and endings, and with D3 chose the arrangement, and but for magnetic metals and some other magnets set the film's thinning and inner displacements and each slab's far face, which DFT holds as they are. r²SCAN+rVV10 in our DFT code (PAW, 480 eV, dipole correction) relaxed up to 6 Å on each side of the interface, and the same atoms of each slab alone, for up to three pairs of endings. The values are those of the pair with the highest work of separation less the cost of its two cuts, which is the potential's less what the bare slabs gain in DFT. Band edges are those of the unstrained bulk crystals in HSE06, plus any spin–orbit shift from r²SCAN in VASP, lined up by the atoms' potentials in each slab's middle, and followed to the interface along any field there.", "check_against_measurements": {"summary": "The barriers were compared with published measurements on 249 pairs, whatever face was measured and with a pair's two barriers related by its measured gap, and were 0.45 eV off for electrons and 0.53 for holes (root mean square), with the largest misses on wide gaps. Their differences between two substrates under one metal beat predicting none, though for electrons only narrowly without the gaps of over 5 eV, but those between two metals on one substrate didn't: they were 0.44 eV off against 0.38, though 70% of those measured at 0.2 eV or more had the right sign. The works were compared with those of 62 pairs, mostly from liquid drops on ceramics or glass and then raised by 28% (the median by which the solid metals' calculated surface energies exceed their liquids' measured surface tensions), and were 0.76 J/m² too high on average, most of all on nitrides, SiC and diamond, and their differences were worse than predicting none (1.04 against 0.54 J/m²). The dipole is unchecked. Where two metals' barriers were calculated to differ by 0.65 eV or more, the measured difference was typically a third of that, so a ranking of metals is the calculation's, and may not hold in real contacts. The 25 electron barriers that were calculated at 0.6 eV or less, with 1.5 eV or more for holes, were 0.5 eV too low on average. About a fifth of the library was added after this comparison: most of its magnets, ordered alloys and semimetals, every crystal of over 24 atoms, and those with Pr, Nd or a noble gas. Eleven electron barriers with those metals, seven of them Cr's, were then 0.77 eV off, or 0.43 without Cr on BN, which was 2.2 eV too low. Three more were stopped unfinished.", "properties": {"electron barrier": {"bar": "missed, with an error in a change of substrate of 0.63 eV, against a bar of 0.40 and 1.31 for predicting no change", "least_change_taken_as_resolved": "0.65 eV"}, "hole barrier": {"bar": "missed, with an error in a change of substrate of 0.80 eV, against a bar of 0.40 and 1.71 for predicting no change", "least_change_taken_as_resolved": "0.8 eV"}}, "failed": {"a barrier's change between two metals on one substrate": "an error of 0.44 eV, against a bar of 0.40 and 0.38 for predicting no change", "work of separation": "an error in a change of 1.04 J/m², against a bar of 0.45 and 0.54 for predicting no change"}}, "known_limit": "Against measurements of liquid metals on crystals with a gap, this method's works of separation did worse than predicting no change. They are those of ideal, clean faces, and can be many times the measured ones, above all on diamond, SiC and nitrides. Our DFT code often warns that a k-mesh, which is shifted off Γ, lacks the crystal's symmetry. For 107 bulk crystals with that warning, the HSE06 gaps were within 0.1 eV of VASP's. Its effect on the slabs is untested.", "warnings": ["Nothing tests how far the two crystals would react in time, or whether this interface could be grown. Other faces, endings or oxygen contents can give very different values."], "caution": "Some of these results are doubtful; see the notes after them.", "substrate": {"formula": "SiS2", "space_group": "Ibam", "lattice_lengths_A": [5.58, 9.494, 5.525], "face": "(100)", "cells_in_the_ending": 1, "outer_planes_before_relaxing": "S₂, Si₂ at 1.2 Å, S₂ at 2.3 Å, S₂ at 2.8 Å", "on_the_relaxed_bare_face": "each element's outermost atom lies at a depth of 0.0 Å for S and 1.2 Å for Si", "hse06_gap_eV": 3.88, "r2scan_rvv10_gap_without_spin_orbit_coupling_eV": 3.13, "spin_orbit_coupling_included": false, "bare_ionisation_energy_eV": 6.87, "bare_electron_affinity_eV": 3.0}, "film": {"formula": "Sc3InN", "space_group": "Pm-3m", "lattice_lengths_A": [4.453, 4.453, 4.453], "face": "(111)", "cells_in_the_ending": 1, "outer_planes_before_relaxing": "N, Sc₃In at 1.3 Å, N at 2.6 Å", "on_the_relaxed_bare_face": "each element's outermost atom lies at a depth of 0.0 Å for N, 0.7 Å for Sc and 0.9 Å for In", "note": "The lattice lengths are the unstrained crystal's, and the bare levels the strained film's.", "bare_work_function_eV": 4.46}, "fit": "3 cells of Sc₃InN(111) on 2 of SiS₂(100), with [11-2] along [01-1], in 104.9 Å² and 159 atoms; the film is strained by +1.3% and +0.5% in the plane and −0.3% along its normal", "values": {"electron_barrier_eV": 1.33, "hole_barrier_eV": 2.55, "work_of_separation_J_per_m2": 1.07, "shortest_distance_across_A": 1.68, "interface_dipole_eV": 0.13}, "standard_errors": {}, "definitions": {"electron_barrier_eV": "The substrate's conduction edge less the Fermi level.", "hole_barrier_eV": "The Fermi level less the substrate's valence edge.", "work_of_separation_J_per_m2": "The energy to part the interface into two relaxed slabs, with the film still strained.", "shortest_distance_across_A": "The shortest distance between an atom of the substrate and one of the film.", "interface_dipole_eV": "How far joining raises the film's levels against the substrate's, from where a common vacuum level puts them."}, "search": ["the learned potential PET-MAD, with D3's dispersion, relaxed 32 placings of 2 pairs of endings, and has a work of separation of 0.80 J/m² for this one", "SiS₂ ends, before relaxing and in one cell of its face, in S₂, Si₂ at 1.2 Å, S₂ at 2.3 Å, S₂ at 2.8 Å", "Sc₃InN ends, before relaxing and in one cell of its face, in N, Sc₃In at 1.3 Å, N at 2.6 Å"], "other_endings": ["in the same DFT with Sc₃InN ending in Sc₃In, N at 1.3 Å, Sc₃In at 2.6 Å, which ranks 0.14 J/m² behind: electron barrier 1.34 eV, hole barrier 2.53 eV, dipole −0.30 eV and work of separation 0.90 J/m², with a bare work function of 4.04 eV for Sc₃InN and Sc–S nearest across (its joined cell's furthest atom, of S, moved 2.03 Å; less sure, for a rearranged joined cell and the start of a reaction or of mixing)"], "bonding": "shortest distance across 1.68 Å (N–Si, the film's atom first); contacts within 1.17 times their covalent radii and 0.7 Å of both atoms' shortest: N–Si 1.0 per nm² at 1.68 Å, Sc–S 10.5 per nm² at 2.47–3.12 Å, In–Si 1.0 per nm² at 2.88 Å", "structure": {"cell_A": [[5.525, 9.494, 0.0], [-5.525, 9.494, 0.0], [0.0, 0.0, 46.08]], "symbols": "S S Si Si S S S S Si Si S S S S Si Si S S S S Si Si S S S S Si Si S S S S Si Si S S S S Si Si S S S S Si Si S S S S Si Si S S S S Si Si S S S S Si Si S S S S Si Si S S S S Si Si S S S S Si Si S S Sc Sc Sc In N Sc Sc Sc In N Sc Sc Sc In N Sc Sc Sc In N Sc Sc Sc In N Sc Sc Sc In N Sc Sc Sc In N Sc Sc Sc In N Sc Sc Sc In N Sc Sc Sc In N Sc Sc Sc In N Sc Sc Sc In N Sc Sc Sc In N Sc Sc Sc In N Sc Sc Sc In N", "substrate_atoms": 84, "positions_from_the_learned_potential_A": [[2.78, 8.35, 7.04], [0.02, 1.13, 7.05], [-4.13, 9.48, 8.2], [-1.36, 9.48, 8.2], [-2.74, 10.62, 9.36], [0.02, 8.33, 9.35], [0.01, 3.62, 9.9], [2.77, 5.87, 9.91], [-1.37, 14.24, 11.08], [1.39, 4.74, 11.08], [0.01, 5.87, 12.25], [-2.75, 13.1, 12.24], [2.76, 8.37, 12.71], [-0.0, 1.13, 12.71], [-4.14, 9.49, 13.87], [-1.38, 9.49, 13.87], [-2.76, 10.62, 15.04], [-0.0, 8.37, 15.04], [-0.0, 3.62, 15.5], [2.76, 5.88, 15.5], [-1.38, 14.24, 16.66], [1.38, 4.75, 16.66], [-0.0, 5.88, 17.83], [-2.76, 13.11, 17.83], [2.76, 8.37, 18.29], [-0.0, 1.13, 18.29], [-4.14, 9.49, 19.45], [-1.38, 9.49, 19.45], [-2.76, 10.62, 20.62], [-0.0, 8.37, 20.62], [0.05, 3.28, 21.37], [2.86, 5.57, 21.1], [-1.34, 14.06, 22.43], [1.44, 4.58, 22.33], [0.05, 5.88, 23.29], [-2.76, 13.12, 23.71], [2.82, 7.12, 25.73], [4.96, 9.83, 24.59], [-4.16, 9.11, 24.93], [-1.48, 8.87, 24.87], [-2.66, 10.36, 25.89], [0.97, 17.16, 26.43], [-2.75, 8.35, 7.04], [0.02, 10.62, 7.05], [1.4, 9.48, 8.2], [4.16, 9.48, 8.2], [2.78, 10.62, 9.36], [0.02, 17.82, 9.35], [0.01, 13.12, 9.9], [-2.75, 5.87, 9.91], [-1.37, 4.74, 11.08], [1.39, 14.24, 11.08], [0.01, 15.36, 12.25], [2.77, 13.1, 12.24], [-2.76, 8.37, 12.71], [-0.0, 10.62, 12.71], [1.38, 9.49, 13.87], [4.14, 9.49, 13.87], [2.76, 10.62, 15.04], [-0.0, 17.86, 15.04], [-0.0, 13.11, 15.5], [-2.76, 5.88, 15.5], [-1.38, 4.75, 16.66], [1.38, 14.24, 16.66], [-0.0, 15.37, 17.83], [2.76, 13.11, 17.83], [-2.76, 8.37, 18.29], [-0.0, 10.62, 18.29], [1.38, 9.49, 19.45], [4.14, 9.49, 19.45], [2.76, 10.62, 20.62], [-0.0, 17.86, 20.62], [0.04, 12.71, 21.51], [-2.76, 5.5, 21.08], [-1.34, 4.56, 22.36], [1.43, 14.03, 22.44], [0.05, 15.32, 23.44], [2.85, 13.11, 23.74], [-2.89, 8.4, 23.34], [0.52, 9.48, 24.61], [0.9, 8.01, 26.17], [4.23, 8.82, 26.45], [2.8, 10.96, 26.85], [-1.16, 7.14, 26.14], [0.93, 5.03, 38.96], [-1.93, 6.66, 38.97], [-1.93, 3.39, 38.97], [0.87, 14.52, 39.04], [-2.82, 8.19, 37.7], [-0.97, 14.52, 36.43], [1.79, 12.94, 36.43], [-3.73, 6.61, 36.42], [-0.97, 5.03, 36.46], [0.87, 14.52, 35.16], [-2.81, 5.03, 33.89], [-0.05, 16.1, 33.89], [-0.05, 6.61, 33.89], [-2.81, 8.19, 33.89], [-0.96, 5.03, 32.63], [0.88, 5.02, 31.32], [-1.89, 6.6, 31.3], [-1.88, 3.45, 31.28], [0.89, 14.53, 31.38], [-2.78, 8.15, 29.94], [-0.84, 14.37, 28.77], [1.87, 12.8, 28.44], [-3.67, 6.46, 28.58], [-0.87, 4.97, 28.92], [0.9, 14.4, 27.89], [-4.59, 8.19, 38.96], [3.6, 9.83, 38.97], [3.59, 6.55, 38.97], [0.87, 8.19, 39.04], [2.71, 11.35, 37.7], [-0.97, 8.19, 36.43], [1.79, 6.61, 36.43], [1.79, 9.77, 36.42], [4.55, 8.19, 36.46], [0.87, 8.19, 35.16], [2.72, 8.19, 33.89], [-0.05, 9.78, 33.89], [-0.05, 0.28, 33.89], [2.72, 11.36, 33.89], [4.57, 8.19, 32.62], [-4.6, 8.2, 31.25], [3.64, 9.81, 31.39], [3.64, 6.59, 31.33], [0.87, 8.18, 31.37], [2.72, 11.34, 30.13], [-0.91, 8.1, 28.72], [1.93, 6.52, 28.66], [1.8, 9.8, 28.84], [4.55, 8.16, 29.02], [0.98, 8.22, 27.84], [0.93, 11.36, 38.96], [-1.93, 12.99, 38.97], [-1.93, 9.72, 38.97], [0.87, 1.86, 39.04], [2.71, 5.02, 37.7], [-0.97, 1.86, 36.43], [-3.73, 9.78, 36.43], [1.79, 3.44, 36.42], [-0.97, 11.36, 36.46], [0.87, 1.86, 35.16], [-2.81, 11.36, 33.89], [-0.05, 3.45, 33.89], [-0.05, 12.94, 33.89], [2.72, 5.03, 33.89], [-0.97, 11.35, 32.63], [0.86, 11.41, 31.32], [-1.9, 12.94, 31.35], [-1.9, 9.78, 31.25], [0.88, 1.85, 31.4], [2.73, 5.01, 30.07], [-0.94, 1.8, 28.68], [-3.68, 9.65, 28.31], [1.79, 3.3, 28.76], [-0.95, 11.3, 28.93], [0.86, 1.78, 27.92]], "relaxed_positions_A": [[2.78, 8.35, 7.04], [0.02, 1.13, 7.05], [-4.13, 9.48, 8.2], [-1.36, 9.48, 8.2], [-2.74, 10.62, 9.36], [0.02, 8.33, 9.35], [0.01, 3.62, 9.9], [2.77, 5.87, 9.91], [-1.37, 14.24, 11.08], [1.39, 4.74, 11.08], [0.01, 5.87, 12.25], [-2.75, 13.1, 12.24], [2.76, 8.37, 12.71], [0.0, 1.13, 12.71], [-4.14, 9.49, 13.87], [-1.38, 9.49, 13.87], [-2.76, 10.62, 15.04], [0.0, 8.37, 15.04], [0.0, 3.62, 15.5], [2.76, 5.88, 15.5], [-1.38, 14.24, 16.66], [1.38, 4.75, 16.66], [0.0, 5.88, 17.83], [-2.76, 13.11, 17.83], [2.76, 8.37, 18.29], [0.0, 1.13, 18.29], [-4.14, 9.49, 19.45], [-1.38, 9.49, 19.45], [-2.76, 10.62, 20.62], [0.0, 8.37, 20.62], [-0.01, 3.31, 21.16], [2.74, 5.66, 21.15], [-1.42, 14.04, 22.36], [1.35, 4.51, 22.29], [-0.08, 5.65, 23.38], [-2.81, 12.95, 23.54], [2.17, 5.66, 26.64], [5.39, 10.34, 24.59], [-3.87, 9.39, 24.94], [-1.28, 8.6, 25.01], [-2.19, 10.31, 26.0], [0.98, 17.51, 26.46], [-2.75, 8.35, 7.04], [0.02, 10.62, 7.05], [1.4, 9.48, 8.2], [4.16, 9.48, 8.2], [2.78, 10.62, 9.36], [0.02, 17.82, 9.35], [0.01, 13.12, 9.9], [-2.75, 5.87, 9.91], [-1.37, 4.74, 11.08], [1.39, 14.24, 11.08], [0.01, 15.36, 12.25], [2.77, 13.1, 12.24], [-2.76, 8.37, 12.71], [0.0, 10.62, 12.71], [1.38, 9.49, 13.87], [4.14, 9.49, 13.87], [2.76, 10.62, 15.04], [0.0, 17.86, 15.04], [0.0, 13.11, 15.5], [-2.76, 5.88, 15.5], [-1.38, 4.75, 16.66], [1.38, 14.24, 16.66], [0.0, 15.37, 17.83], [2.76, 13.11, 17.83], [-2.76, 8.37, 18.29], [0.0, 10.62, 18.29], [1.38, 9.49, 19.45], [4.14, 9.49, 19.45], [2.76, 10.62, 20.62], [0.0, 17.86, 20.62], [-0.06, 12.83, 21.26], [-2.81, 5.55, 21.06], [-1.43, 4.45, 22.27], [1.35, 14.01, 22.34], [-0.02, 15.21, 23.47], [2.73, 12.92, 23.54], [-2.68, 8.43, 23.42], [0.82, 8.63, 24.68], [0.82, 7.36, 26.43], [4.36, 8.85, 26.13], [2.75, 11.42, 26.84], [-1.37, 6.91, 26.42], [0.94, 5.13, 38.97], [-1.92, 6.77, 38.97], [-1.92, 3.49, 38.97], [0.87, 14.62, 39.05], [-2.81, 8.29, 37.71], [-0.97, 14.63, 36.44], [1.8, 13.04, 36.43], [-3.73, 6.71, 36.43], [-0.96, 5.13, 36.47], [0.88, 14.62, 35.16], [-2.8, 5.13, 33.89], [-0.04, 16.21, 33.89], [-0.04, 6.71, 33.89], [-2.8, 8.3, 33.89], [-0.97, 5.13, 32.65], [0.88, 5.1, 31.35], [-1.88, 6.71, 31.3], [-1.89, 3.54, 31.32], [0.89, 14.63, 31.35], [-2.78, 8.3, 29.94], [-0.96, 14.66, 28.57], [1.81, 12.99, 28.58], [-3.64, 6.66, 28.54], [-0.94, 5.09, 28.99], [0.87, 14.6, 27.94], [-4.58, 8.3, 38.97], [3.61, 9.93, 38.97], [3.6, 6.66, 38.97], [0.87, 8.29, 39.05], [2.72, 11.46, 37.71], [-0.97, 8.3, 36.44], [1.8, 6.72, 36.43], [1.8, 9.88, 36.43], [4.56, 8.3, 36.47], [0.88, 8.3, 35.16], [2.72, 8.3, 33.89], [-0.04, 9.88, 33.89], [-0.04, 0.38, 33.89], [2.72, 11.46, 33.89], [4.58, 8.3, 32.63], [-4.61, 8.31, 31.24], [3.64, 9.89, 31.33], [3.71, 6.69, 31.35], [0.86, 8.31, 31.41], [2.72, 11.45, 30.11], [-0.91, 8.29, 28.76], [1.88, 6.76, 28.97], [1.86, 9.96, 28.62], [4.53, 8.33, 28.95], [0.97, 8.26, 27.84], [0.94, 11.46, 38.97], [-1.92, 13.09, 38.97], [-1.92, 9.82, 38.97], [0.87, 1.97, 39.05], [2.72, 5.13, 37.71], [-0.97, 1.97, 36.44], [-3.72, 9.88, 36.43], [1.8, 3.55, 36.43], [-0.96, 11.46, 36.47], [0.88, 1.97, 35.16], [-2.8, 11.46, 33.89], [-0.04, 3.55, 33.89], [-0.04, 13.04, 33.89], [2.72, 5.13, 33.89], [-0.97, 11.46, 32.64], [0.87, 11.47, 31.3], [-1.88, 13.04, 31.29], [-1.9, 9.9, 31.27], [0.89, 1.96, 31.35], [2.74, 5.13, 30.09], [-0.96, 1.98, 28.61], [-3.69, 9.88, 28.44], [1.75, 3.65, 28.54], [-0.96, 11.52, 28.9], [0.9, 2.01, 27.92]], "largest_force_eV_per_A": 0.026}, "notes_on_the_results": {"warnings": ["The joined cell has rearranged, moving an atom of S in SiS₂ by 3.9 Å, and another search could end elsewhere.", "The crystals have begun to react or mix, and the values include that. These atoms have lost at least half of their shortest bonds to their own crystal, and are bonded to the other: 2 S of SiS₂ (from Si to Sc) and 1 Si of SiS₂ (from S to In)."]}, "run_times": ["structure search with the learned potential PET-MAD and D3 (159 atoms): 384 s on 16 vCPUs (Intel Xeon).", "r²SCAN+rVV10 potentials and edges of a bulk crystal in our DFT code (6 atoms): 4 s on 16 vCPUs (AMD EPYC).", "HSE06 band edges of a bulk crystal in our DFT code (6 atoms): 7 s on 16 vCPUs (AMD EPYC).", "r²SCAN+rVV10 relaxation of a slab in our DFT code, 5 runs (75 to 159 atoms): 74 to 786 s each on 16 vCPUs (Intel Xeon).", "r²SCAN+rVV10 single point of a slab in our DFT code, 2 runs (159 atoms): 221 to 334 s each on 60 vCPUs (Intel Xeon).", "r²SCAN+rVV10 single point of a slab in our DFT code, 3 runs (75 to 84 atoms): 96 to 137 s each on 16 vCPUs (Intel Xeon)."]}